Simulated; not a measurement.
{"series": "The 180° wall on (010), with the tetragonal pattern kept and the polar layers in register, moving so that each oxygen stays within its own tetrahedron of cations, in Hf₀.₅Zr₀.₅O₂ (ordered, in planes that alternate along c), a bulk crystal strained across its polar axis, by +1% in both directions, with c relaxed, as in a film, with a defect at (0.25, 0.75, 0.25) of the non-polar parent's cell, in a supercell of 216 sites", "what_changes": "the defect", "about": "These values are gathered from the members' own records, and the series may have further members that aren't given here. A pair of members is compared in the methods that have both. The methods disagree on it if two put it in opposite orders, each by more than any stated margin, and it's otherwise too close to tell if one is within that margin. Signs are counted likewise. A percentage is null where the mean size is within the margin. Agreement between methods doesn't show that they're right.", "quantities": [{"quantity": "the defect's binding energy to the wall, in eV", "methods_and_checks": ["Plane-wave PAW DFT at 0 K in the DFT code. The structures are r²SCAN+rVV10's, and the other methods are single points on those, scaled to their own lattices. No measured binding energy was found. In cells of 1.5 to 2.25 times the area, those of 54 cases in wurtzites changed on average by 7% of their mean size (one more took another form), three in PbTiO₃ by 27% and nine in HfO₂ by 23%."], "members": [{"member": "N in place of O, with a charge of −1", "note": "At 1 of its places the flat wall was no minimum, and all or part of it moved with no barrier. At its lowest place the wall is partway through a step. Holding it there costs more for a larger area, so the binding depends on the defects' spacing.", "r²SCAN+rVV10": 0.134, "r²SCAN": 0.148, "PBEsol": 0.16, "LDA": 0.238, "HSE06": 0.172}, {"member": "a vacancy of O, neutral", "r²SCAN+rVV10": 0.071, "r²SCAN": 0.068, "PBEsol": 0.068, "LDA": 0.051, "HSE06": 0.094}, {"member": "a vacancy of O, with a charge of +2", "note": "The potential steps by 0.03 V at the wall, and the periodic cell distorts that, which can move this charged defect's energies by about 0.03 eV. From 2 of its places all or part of the flat wall leant or moved, as it relaxed or in the search for lower forms. At its lowest place the wall is partway through a step. Holding it there costs more for a larger area, so the binding depends on the defects' spacing.", "r²SCAN+rVV10": 0.537, "r²SCAN": 0.468, "PBEsol": 0.485, "LDA": 0.557, "HSE06": 0.451}], "agreement": {"margin": 0.02, "all methods": {"on_each_member's_sign": {"agree": 3, "disagree": 0}, "on_each_pair's_order": {"agree": 3, "disagree": 0}}, "r²SCAN against r²SCAN+rVV10": {"on_each_member's_sign": {"agree": 3, "disagree": 0}, "on_each_pair's_order": {"agree": 3, "disagree": 0}, "mean_difference": -0.0193, "mean_absolute_difference_as_percent_of_the_mean_size": 11.6, "mean_absolute_difference_in_changes_between_members_as_percent_of_their_mean_size": 17.8}, "PBEsol against r²SCAN+rVV10": {"on_each_member's_sign": {"agree": 3, "disagree": 0}, "on_each_pair's_order": {"agree": 3, "disagree": 0}, "mean_difference": -0.00967, "mean_absolute_difference_as_percent_of_the_mean_size": 10.9, "mean_absolute_difference_in_changes_between_members_as_percent_of_their_mean_size": 16.7}, "LDA against r²SCAN+rVV10": {"on_each_member's_sign": {"agree": 3, "disagree": 0}, "on_each_pair's_order": {"agree": 3, "disagree": 0}, "mean_difference": 0.0347, "mean_absolute_difference_as_percent_of_the_mean_size": 19.4, "mean_absolute_difference_in_changes_between_members_as_percent_of_their_mean_size": 26.6}, "HSE06 against r²SCAN+rVV10": {"on_each_member's_sign": {"agree": 3, "disagree": 0}, "on_each_pair's_order": {"agree": 3, "disagree": 0}, "mean_difference": -0.00833, "mean_absolute_difference_as_percent_of_the_mean_size": 19.8, "mean_absolute_difference_in_changes_between_members_as_percent_of_their_mean_size": 26.6}}}, {"quantity": "the highest climb to pass the defect, in the harder direction, less the clean wall's barrier, in eV", "methods_and_checks": ["Plane-wave PAW DFT at 0 K in the DFT code. The structures are r²SCAN+rVV10's, and the other methods are single points on those, scaled to their own lattices. These barriers are for a periodic cell, and none has been checked against a measurement. In AlN eight defects' effects on one changed by 100% of their mean size, on average, in a cell of twice the area."], "members": [{"member": "N in place of O, with a charge of −1", "note": "At 1 of its places the flat wall was no minimum, and all or part of it moved with no barrier. At its lowest place the wall is partway through a step. Holding it there costs more for a larger area, so the binding depends on the defects' spacing. Switching carries the defect along, and a wall that leaves it behind wasn't calculated. The LDA's value may leave out a well halfway through the step.", "r²SCAN+rVV10": 0.155, "r²SCAN": 0.162, "PBEsol": 0.176, "LDA": 0.265, "HSE06": 0.185}, {"member": "a vacancy of O, neutral", "note": "Switching carries the defect along, and a wall that leaves it behind wasn't calculated. The LDA's value may leave out a well halfway through the step.", "r²SCAN+rVV10": 0.093, "r²SCAN": 0.088, "PBEsol": 0.082, "LDA": 0.06, "HSE06": 0.095}, {"member": "a vacancy of O, with a charge of +2", "note": "The potential steps by 0.03 V at the wall, and the periodic cell distorts that, which can move this charged defect's energies by about 0.03 eV. From 2 of its places all or part of the flat wall leant or moved, as it relaxed or in the search for lower forms. At its lowest place the wall is partway through a step. Holding it there costs more for a larger area, so the binding depends on the defects' spacing. Switching carries the defect along, and a wall that leaves it behind wasn't calculated. The LDA's value may leave out a well halfway through the step.", "r²SCAN+rVV10": 0.553, "r²SCAN": 0.49, "PBEsol": 0.492, "LDA": 0.562, "HSE06": 0.463}], "agreement": {"margin": 0.02, "all methods": {"on_each_member's_sign": {"agree": 3, "disagree": 0}, "on_each_pair's_order": {"agree": 3, "disagree": 0}}, "r²SCAN against r²SCAN+rVV10": {"on_each_member's_sign": {"agree": 3, "disagree": 0}, "on_each_pair's_order": {"agree": 3, "disagree": 0}, "mean_difference": -0.0203, "mean_absolute_difference_as_percent_of_the_mean_size": 9.4, "mean_absolute_difference_in_changes_between_members_as_percent_of_their_mean_size": 15.2}, "PBEsol against r²SCAN+rVV10": {"on_each_member's_sign": {"agree": 3, "disagree": 0}, "on_each_pair's_order": {"agree": 3, "disagree": 0}, "mean_difference": -0.017, "mean_absolute_difference_as_percent_of_the_mean_size": 11.6, "mean_absolute_difference_in_changes_between_members_as_percent_of_their_mean_size": 17.8}, "LDA against r²SCAN+rVV10": {"on_each_member's_sign": {"agree": 3, "disagree": 0}, "on_each_pair's_order": {"agree": 3, "disagree": 0}, "mean_difference": 0.0287, "mean_absolute_difference_as_percent_of_the_mean_size": 19.0, "mean_absolute_difference_in_changes_between_members_as_percent_of_their_mean_size": 31.1}, "HSE06 against r²SCAN+rVV10": {"on_each_member's_sign": {"agree": 3, "disagree": 0}, "on_each_pair's_order": {"agree": 3, "disagree": 0}, "mean_difference": -0.0193, "mean_absolute_difference_as_percent_of_the_mean_size": 15.2, "mean_absolute_difference_in_changes_between_members_as_percent_of_their_mean_size": 26.1}}}]}